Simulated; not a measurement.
{"formula": "Rb4InAsCl12", "space_group": "P4/mmm", "property": "orbital make-up of the electronic states", "method": {"name": "r²SCAN+rVV10, with Löwdin's projections of the states", "program": "our DFT code", "known_error": "In our tests on 61 crystals, our DFT code and VASP agreed within 0.05 eV on a centre and 1 point on a share nine times in ten, but another choice of orbitals often changes a share by 10 to 60% of itself, and typically moves a centre by 0.1 eV, or by 0.3 for an early metal's d and 0.7 for a metal's p."}, "notes": ["Our DFT code projects the states on free atoms' orbitals, made orthogonal by Löwdin's method, and our own script averages over energy, so counts and shares are approximate.", "A shell's centre is the mean energy of the middle 80% of its filled states, over all its element's atoms, and its marks are the means around their 10% and 90% points. Its count includes its share of the bonds, so a formally empty shell has one too.", "Energies are from the valence-band top, and states are counted down to −17 eV. A shell may have gaps between its marks, so its centre is a mean and needn't be a level. Weight in a distant band can pull a mark far out, and the centre too.", "The shares of the highest filled and the lowest empty state are means over any states that are degenerate with them. Those within 0.3 eV can differ, since a flatter band nearby can outweigh that state.", "The rest of the states lies in shells that aren't named, such as most elements' outer s, or in no orbital, as between the atoms. Most metals' empty p shells aren't projected on, so their neighbours' counts and shares take in part of that weight.", "These states are calculated without spin–orbit coupling, which would split In 5p and Rb 4p."], "caution": "The crystal's structure or ground state is in some doubt; see the notes after the results.", "values": {"filled_shells": {"Rb 4p": {"electrons_per_atom": 6.0, "centre_eV": -8.79, "lower_mark_eV": -8.9, "upper_mark_eV": -8.7}, "In 5s": {"electrons_per_atom": 0.8, "centre_eV": -5.75, "lower_mark_eV": -13.9, "upper_mark_eV": -4.2}, "In 5p": {"electrons_per_atom": 1.5, "centre_eV": null, "lower_mark_eV": null, "upper_mark_eV": -2.0}, "As 4s": {"electrons_per_atom": 0.8, "centre_eV": -10.23, "lower_mark_eV": -10.3, "upper_mark_eV": -9.9}, "As 4p": {"electrons_per_atom": 2.5, "centre_eV": null, "lower_mark_eV": null, "upper_mark_eV": -5.4}, "Cl 3p": {"electrons_per_atom": 5.5, "centre_eV": -1.71, "lower_mark_eV": -4.1, "upper_mark_eV": -0.4}}, "shares_within_0.3_eV_of_the_valence_band_top_percent": {"Cl 3p": 99, "the rest": 1}, "shares_within_0.3_eV_of_the_conduction_band_bottom_percent": {"Cl 3p": 69, "As 4s": 28, "the rest": 3}, "shares_of_the_highest_filled_state_percent": {"Cl 3p": 100}, "shares_of_the_lowest_empty_state_percent": {"Cl 3p": 66, "As 4s": 27, "In 5s": 2, "the rest": 5}}, "structure": {"cell": {"a": 7.097, "c": 9.693}, "sites": [["Rb", "4i", 0, 0.5, 0.2308], ["In", "1a", 0, 0, 0], ["As", "1d", 0.5, 0.5, 0.5], ["Cl", "2g", 0, 0, 0.2633], ["Cl", "2h", 0.5, 0.5, 0.2669], ["Cl", "4j", 0.2498, 0.2498, 0], ["Cl", "4k", 0.2732, 0.2732, 0.5]], "relaxed_in": "r²SCAN+rVV10", "starting_structure": "a guess, made by putting other elements into another crystal's structure, and relaxing or resizing it with learned potentials"}, "ground_state": {"method": "r²SCAN+rVV10", "program": "our DFT code", "energy_above_hull_meV_per_atom": 0, "magnetic_order": "none"}, "notes_on_the_results": {"notes": ["Part of In 5p lies far down, among the s bands, which pull its lower mark down to −13.5 eV, and can pull its centre too, which comes out at −6.92 eV, so neither is given as a value.", "Part of As 4p lies far down, among the s bands, which pull its lower mark down to −15.3 eV, and can pull its centre too, which comes out at −8.20 eV, so neither is given as a value.", "The highest energy at which Rb 4p holds most of the states is −8.65 eV, and the next band begins 3.00 eV above that.", "The remaining notes are on the crystal's structure and ground state.", "At its size, the gap in r²SCAN+rVV10 is typically 20 to 40% too narrow, by our tests, and can be under half the real one."]}, "run_times": {"this_property": ["Our DFT code, r²SCAN+rVV10 single point with density of states (18 atoms, 48 k-points, 384-point k-mesh for the density of states): 34 s on 16 vCPUs (Intel Xeon)."]}}